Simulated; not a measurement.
{"formula": "Y8AgGe5", "space_group": "I-4", "property": "Bader charges", "method": {"name": "r²SCAN, with Bader's analysis of the density", "program": "our DFT code", "known_error": "In our tests on over 100 crystals, our DFT code's and VASP's mean charges of an element differed by 0.01 e in the median, and by about 0.3 e at most, in perchlorates, where our DFT code's match a calculation with all the electrons."}, "notes": ["A Bader charge is not an oxidation state: in a salt it's usually smaller, and in an alloy it also counts how the atoms share the space.", "Our own script averages the atoms' charges, and gives any maximum of the density on a bond between two like atoms of a non-metal or metalloid to those atoms.", "Electrons between the atoms, as in an electride, count as an atom's unless the density has a maximum there."], "values": {"mean_charges_e": {"Y": 1.59, "Ag": -1.79, "Ge": -2.18}, "mean_basin_volumes_Å3": {"Y": 17.3, "Ag": 34.5, "Ge": 35.1}}, "structure": {"cell": {"a": 8.84, "c": 8.922}, "sites": [["Y", "8g", 0.0659, 0.3202, 0.9415], ["Y", "8g", 0.0689, 0.1881, 0.3158], ["Ag", "2a", 0, 0, 0], ["Ge", "2c", 0, 0.5, 0.25], ["Ge", "8g", 0.1292, 0.2508, 0.6273]], "relaxed_in": "r²SCAN", "starting_structure": "a guess, made by putting other elements into a known structure and scaling its cell"}, "ground_state": {"method": "r²SCAN", "program": "our DFT code", "energy_above_hull_meV_per_atom": 53, "magnetic_order": "none"}, "run_times": {"this_property": ["Our DFT code, r²SCAN single point with Bader charges (14 atoms, 256 k-points): 20 s on 16 vCPUs (AMD EPYC)."]}}